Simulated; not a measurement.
{"formula": "CaAs4", "space_group": "P4_12_12", "property": "Bader charges", "method": {"name": "r²SCAN+rVV10, with Bader's analysis of the density", "program": "our DFT code", "known_error": "In our tests on over 100 crystals, our DFT code's and VASP's mean charges of an element differed by 0.01 e in the median, and by about 0.3 e at most, in perchlorates, where our DFT code's match a calculation with all the electrons."}, "notes": ["Sites are numbered by element in the order of the structure's list, and are given only where an element's atoms differ by 0.05 e or more.", "A Bader charge is not an oxidation state: in a salt it's usually smaller, and in an alloy it also counts how the atoms share the space.", "Our own script averages the atoms' charges, and gives any maximum of the density on a bond between two like atoms of a non-metal or metalloid to those atoms.", "The remaining notes are on the crystal's structure and ground state.", "The gap in r²SCAN+rVV10 is typically 20 to 30% too narrow, by our tests."], "values": {"mean_charges_e": {"Ca": 1.46, "As": -0.36}, "charges_of_unlike_sites_e": {"As1": -0.6, "As2": -0.13}, "mean_basin_volumes_Å3": {"Ca": 14.7, "As": 29.8}}, "structure": {"cell": {"a": 5.671, "c": 16.673}, "sites": [["Ca", "4a", 0.208, 0.208, 0], ["As", "8b", 0.0045, 0.0916, 0.6237], ["As", "8b", 0.0852, 0.6796, 0.7994]], "relaxed_in": "r²SCAN+rVV10", "starting_structure": "a guess, made by putting other elements into another crystal's structure, and relaxing or resizing it with learned potentials"}, "ground_state": {"method": "r²SCAN+rVV10", "program": "our DFT code", "energy_above_hull_meV_per_atom": 47, "magnetic_order": "none"}, "run_times": {"this_property": ["Our DFT code, r²SCAN+rVV10 single point with Bader charges (20 atoms, 100 k-points): 18 s on 16 vCPUs (Intel Xeon)."]}}